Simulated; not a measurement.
{"series": "Thermal ALD on Al₃Ta(110) with AlH(CH3)2", "what_changes": "the metal's precursor", "about": "These values are gathered from the members' own records, and the series may have further members that aren't given here. A pair of members is compared in the methods that have both. The methods disagree on it if two put it in opposite orders, each by more than any stated margin, and it's otherwise too close to tell if one is within that margin. Signs are counted likewise. A percentage is null where the mean size is within the margin. Agreement between methods doesn't show that they're right.", "quantities": [{"quantity": "the lowest temperature at which the film grows, limited or not, in K", "methods_and_checks": ["Our own mean-field simulations of thermal ALD on one face of the film, every 25 °C from 50 to 650 °C, with rate constants from plane-wave DFT: rev-vdW-DF2's structures and vibrations, and each functional's single points. Doses are 10 Pa of the precursor for 2 s and 100 Pa of each co-reactant for 10 s. optB88-vdW is close kin to rev-vdW-DF2, and RPBE has no dispersion, which can give a molecule a false barrier to landing. The model has only the film's own surface and buries free carbon only where a quantity says so, so it can miss the decomposition that ends a real window. It assumes that by-products never return, so that an uphill cycle can run, that a dose of Si or B limits itself, and that just one layer of a compound film can react in a cycle, and mixes freely. It also assumes that H and a co-reactant's own species don't crowd the precursor's, though in DFT's layers they do. Many windows rest on that, so a note gives rev-vdW-DF2's value with shared crowding where it differs. Each cycle has its own list of steps, whose choice can change a carbon-bearing precursor's growth hundreds of times, and decide whether there is any. A full layer can jam, since a step's products need their whole size in it, which can give a false lack of growth. Growth can be very sensitive to those sizes: making one residue 7% smaller cut one cycle's a hundredfold, and giving fragments that differ only in H their own sizes, in place of one, moved some onsets by over 200 K, in several functionals alike. Growth counts as the film's where it's near its composition, the precursor doesn't go on depositing with its residues, and no one foreign solid stays favoured, with over one atom a nm² of its foreign elements on the face, through all the doses (in unlimited growth, the precursor's) of the last cycle, or of most of the last ones where they swing. One usually is after some dose, so a real film may be impure. Growth doesn't count as self-limited where a longer dose of the precursor, or of a co-reactant with Al or Zn, was found to raise the deposit steeply, to several layers. All four functionals put every checked deposition from a halide, a carbonyl or RuO4 too far uphill, by about half of its enthalpy's mean size, so a lack of growth, or etching, may be false even where they agree. This model missed our pass mark against published processes (70% of each outcome right, and temperatures within 50 K, better than guessing their median and 75% in order). So did an earlier version, whose cases guided its changes. It ran at its own doses, on flat faces, and is fitted to no case, but wasn't built blind to any. Growth counted, self-limited or not, at any temperature that the paper tried, unless one foreign solid stayed favoured. The figures are rev-vdW-DF2's. Its new cases are too few for a pass. Of 6 processes that grew the metal, it grew it in 3, but all of those are just old cases with one more dose. In 6 that grew an oxide or a nitride, it grew no metal, but nothing else either. For 7 precursors, its temperatures of decomposition were a mean 219 K from the published ones (42% of the absolute temperature; +162 K with its sign), or 120 K (23%; +40 K) if their carbon can become graphite, against 85 K for guessing their median. Many of the published ones are only upper bounds, and one is disputed. On the old cases, which are no test of the changes, it grew the metal in 19 of the 24 that did (RPBE in 4, and rev-vdW-DF2 in 2 if every adsorbate crowds every other), and wrongly in 3 of the 11 that didn't. It was off by 78 K (16%; +58 K) in 18 lowest reported temperatures of growth, against 47 K for guessing, and by 267 K (50%; +255 K) in 8 of decomposition, or 126 K (24%; +37 K) with graphite, against 86 K. Temperatures outside 50 to 650 °C count as those ends, and without graphite 9 of the 15 precursors didn't decompose below 650 °C. Most of the processes that grew the metal burn the ligands of Ru, Rh or Ir, and none confirms the model's growth from a chloride, or of a silicide or an aluminide. The model also missed our pass mark on published processes for Co, Cu, Ni, Pt, W and four nitrides, with no silicide or aluminide among them. They were listed beforehand, but the model was then changed after runs on closely related cycles, and a few weren't calculated. In rev-vdW-DF2 it grew the metal in 13 of 15 that did (7 if every adsorbate crowds every other, and 4 in RPBE), though two of those were only a Cu precursor's own decomposition. The count stayed at 13 until more of nitrogen's steps were added, which made it 14, but that came after these results had been seen, so the gain is no test. It grew the metal in just 2 of 12 more that had been set aside as poorer tests. It grew a conducting nitride in 2 of 10 that did, and only from 450 °C. Of 28 that gave an oxide, another nitride or nothing, it wrongly grew the conductor in 11 (4 with that crowding), and nothing in 14. With O₂ or O₃ as the only co-reactant, all 12 processes of Co, Cu, Ni and W really gave oxides, but it gave the metal in 7. It was off by a mean 122 K (23% of the absolute temperature; +89 K with its sign) in 11 lowest reported temperatures of growth, most of all on the nitrides, against 79 K for guessing their median. In 11 temperatures of decomposition, many only bounds and none on Cu or Ni, it was off by 264 K (51%; +264 K), or 135 K (26%; +84 K) with graphite, against 66 K. Those figures count as 650 °C the 2 that didn't grow below that, and the 7 that didn't decompose (1 with graphite)."], "members": [{"member": "Ta((CH3)3CN)(N(CH3)2)3", "note": "None up to 923 K in rev-vdW-DF2, r²SCAN+rVV10, optB88-vdW and RPBE. Any metal from the precursor by itself grows at this compound face's rates, though it would soon cover the face, so such growth may be false. The precursor's carbon has no sink in the model's main runs, so any that stays shuts the face, and limits the growth by assumption. A lack of deposition by the precursor alone, or a window's upper end, is therefore no sign that it's stable. In the other limit, if its carbon can also become graphite with no barrier, which may be too easy, the precursor alone first goes on depositing at 350 °C in rev-vdW-DF2. Only bare C atoms and chains become graphite, so any other fragments can jam the face, and delay that by over 100 K. No calculated solid limits how fast AlH3 can leave, so that volatility is assumed."}, {"member": "Ta(CH3)3Cl2", "note": "None up to 923 K in rev-vdW-DF2, r²SCAN+rVV10 and RPBE. With shared crowding, 523 K. How much of it would form wasn't calculated. Any metal from the precursor by itself grows at this compound face's rates, though it would soon cover the face, so such growth may be false. The precursor's carbon has no sink in the model's main runs, so any that stays shuts the face, and limits the growth by assumption. A lack of deposition by the precursor alone, or a window's upper end, is therefore no sign that it's stable. In the other limit, if its carbon can also become graphite with no barrier, which may be too easy, the precursor alone first goes on depositing at 350 °C in rev-vdW-DF2. Only bare C atoms and chains become graphite, so any other fragments can jam the face, and delay that by over 100 K. Growth counts as self-limited at 225 °C in optB88-vdW, but may not be saturated, since at up to 100 K less the deposit rises steeply with a longer dose. Whether the film grows up to 400 °C in rev-vdW-DF2 is reversed if a metal atom can join or leave the film with one halogen, as at a kink. In rev-vdW-DF2 at 275 to 400 °C a dose converts or removes nearly all of the main solid in the one layer within reach, so with a deeper reach it might go on."}, {"member": "Ta(CH3O)5", "note": "None up to 923 K in rev-vdW-DF2, r²SCAN+rVV10, optB88-vdW and RPBE. How much of it would form wasn't calculated. The precursor's carbon has no sink in the model's main runs, so any that stays shuts the face, and limits the growth by assumption. A lack of deposition by the precursor alone, or a window's upper end, is therefore no sign that it's stable. In the other limit, if its carbon can also become graphite with no barrier, which may be too easy, the precursor alone still stops up to 650 °C in rev-vdW-DF2. Other residues, or fragments that don't reach bare C, can still shut the face, so that is no sign of stability either. Near or below the simulated amounts of O*, DFT's layers rebuild the face or react, so their saturation is unsure, and a real face may go on reacting."}, {"member": "Ta(N(CH3)2)5", "note": "None up to 923 K in rev-vdW-DF2, r²SCAN+rVV10, optB88-vdW and RPBE. Any metal from the precursor by itself grows at this compound face's rates, though it would soon cover the face, so such growth may be false. The precursor's carbon has no sink in the model's main runs, so any that stays shuts the face, and limits the growth by assumption. A lack of deposition by the precursor alone, or a window's upper end, is therefore no sign that it's stable. In the other limit, if its carbon can also become graphite with no barrier, which may be too easy, the precursor alone still stops up to 650 °C in rev-vdW-DF2. Other residues, or fragments that don't reach bare C, can still shut the face, so that is no sign of stability either."}, {"member": "TaBr5", "note": "None up to 923 K in r²SCAN+rVV10. With shared crowding, none. TaBr4 leaves as fast as its vapour pressure in the model allows at 125 to 175 °C in rev-vdW-DF2; 125 to 175 °C in r²SCAN+rVV10; 175 to 250 °C in optB88-vdW. That rate is an upper bound, and the pressure can be several powers of ten off, so any etching, onset or end of growth there is unsure. At 225 °C in optB88-vdW; 175 °C in RPBE the cycles don't settle, but swing, and their mean is given. Such swings need the model's uniform layer, and may not be real. In rev-vdW-DF2 at 175 to 400 °C a dose converts or removes nearly all of the main solid in the one layer within reach, so with a deeper reach it might go on. Near or below the simulated amounts of Br*, DFT's layers rebuild the face or react, so their saturation is unsure, and a real face may go on reacting.", "rev-vdW-DF2": 473.0, "RPBE": 473.0}, {"member": "TaCl5", "note": "With shared crowding, 523 K. TaCl4 leaves as fast as its vapour pressure in the model allows at 125 to 150 °C in rev-vdW-DF2; 125 to 150 °C in r²SCAN+rVV10; 150 to 200 °C in optB88-vdW. That rate is an upper bound, and the pressure can be several powers of ten off, so any etching, onset or end of growth there is unsure. At 225 °C in optB88-vdW the cycles don't settle, but swing, and their mean is given. Such swings need the model's uniform layer, and may not be real. In rev-vdW-DF2 at 175 to 400 °C a dose converts or removes nearly all of the main solid in the one layer within reach, so with a deeper reach it might go on. Near or below the simulated amounts of Cl*, DFT's layers rebuild the face or react, so their saturation is unsure, and a real face may go on reacting.", "rev-vdW-DF2": 473.0, "r²SCAN+rVV10": 523.0, "RPBE": 473.0}, {"member": "TaCp(CO)4", "note": "None up to 923 K in rev-vdW-DF2, r²SCAN+rVV10, optB88-vdW and RPBE. The precursor's carbon has no sink in the model's main runs, so any that stays shuts the face, and limits the growth by assumption. A lack of deposition by the precursor alone, or a window's upper end, is therefore no sign that it's stable. In the other limit, if its carbon can also become graphite with no barrier, which may be too easy, the precursor alone first goes on depositing at 550 °C in rev-vdW-DF2. Only bare C atoms and chains become graphite, so any other fragments can jam the face, and delay that by over 100 K."}, {"member": "TaF5", "note": "With shared crowding, 523 K. AlF or AlF3 or TaF4 leaves as fast as its vapour pressure in the model allows at 275 to 475 °C in rev-vdW-DF2; 300 and 425 to 625 °C in r²SCAN+rVV10; 275 to 375 and 425 to 525 °C in optB88-vdW; 175 to 200 °C in RPBE. That rate is an upper bound, and the pressure can be several powers of ten off, so any etching, onset or end of growth there is unsure. In rev-vdW-DF2 at 200, 250 and 350 to 400 °C a dose converts or removes nearly all of the main solid in the one layer within reach, so with a deeper reach it might go on.", "r²SCAN+rVV10": 523.0, "RPBE": 473.0}, {"member": "TaI5", "note": "None up to 923 K in r²SCAN+rVV10. With shared crowding, none. How much of it would form wasn't calculated. Any metal from the precursor by itself grows at this compound face's rates, though it would soon cover the face, so such growth may be false. TaI4 leaves as fast as its vapour pressure in the model allows at 150 to 225 °C in rev-vdW-DF2; 125 to 200 °C in r²SCAN+rVV10; 200 to 275 °C in optB88-vdW. That rate is an upper bound, and the pressure can be several powers of ten off, so any etching, onset or end of growth there is unsure. In rev-vdW-DF2 TaI5's dose is over 10,000 times its vapour pressure at 50 °C, so it would probably just condense there. The model doesn't let it, so any growth there may be false. In rev-vdW-DF2 at 200 to 400 °C a dose converts or removes nearly all of the main solid in the one layer within reach, so with a deeper reach it might go on.", "rev-vdW-DF2": 473.0, "RPBE": 473.0}]}, {"quantity": "the lowest temperature at which the precursor by itself goes on depositing its metal, or a carbide, nitride, oxide or phosphide of it, in K", "methods_and_checks": ["Our own mean-field simulations of thermal ALD on one face of the film, every 25 °C from 50 to 650 °C, with rate constants from plane-wave DFT: rev-vdW-DF2's structures and vibrations, and each functional's single points. Doses are 10 Pa of the precursor for 2 s and 100 Pa of each co-reactant for 10 s. optB88-vdW is close kin to rev-vdW-DF2, and RPBE has no dispersion, which can give a molecule a false barrier to landing. The model has only the film's own surface and buries free carbon only where a quantity says so, so it can miss the decomposition that ends a real window. It assumes that by-products never return, so that an uphill cycle can run, that a dose of Si or B limits itself, and that just one layer of a compound film can react in a cycle, and mixes freely. It also assumes that H and a co-reactant's own species don't crowd the precursor's, though in DFT's layers they do. Many windows rest on that, so a note gives rev-vdW-DF2's value with shared crowding where it differs. Each cycle has its own list of steps, whose choice can change a carbon-bearing precursor's growth hundreds of times, and decide whether there is any. A full layer can jam, since a step's products need their whole size in it, which can give a false lack of growth. Growth can be very sensitive to those sizes: making one residue 7% smaller cut one cycle's a hundredfold, and giving fragments that differ only in H their own sizes, in place of one, moved some onsets by over 200 K, in several functionals alike. Growth counts as the film's where it's near its composition, the precursor doesn't go on depositing with its residues, and no one foreign solid stays favoured, with over one atom a nm² of its foreign elements on the face, through all the doses (in unlimited growth, the precursor's) of the last cycle, or of most of the last ones where they swing. One usually is after some dose, so a real film may be impure. Growth doesn't count as self-limited where a longer dose of the precursor, or of a co-reactant with Al or Zn, was found to raise the deposit steeply, to several layers. All four functionals put every checked deposition from a halide, a carbonyl or RuO4 too far uphill, by about half of its enthalpy's mean size, so a lack of growth, or etching, may be false even where they agree. This model missed our pass mark against published processes (70% of each outcome right, and temperatures within 50 K, better than guessing their median and 75% in order). So did an earlier version, whose cases guided its changes. It ran at its own doses, on flat faces, and is fitted to no case, but wasn't built blind to any. Growth counted, self-limited or not, at any temperature that the paper tried, unless one foreign solid stayed favoured. The figures are rev-vdW-DF2's. Its new cases are too few for a pass. Of 6 processes that grew the metal, it grew it in 3, but all of those are just old cases with one more dose. In 6 that grew an oxide or a nitride, it grew no metal, but nothing else either. For 7 precursors, its temperatures of decomposition were a mean 219 K from the published ones (42% of the absolute temperature; +162 K with its sign), or 120 K (23%; +40 K) if their carbon can become graphite, against 85 K for guessing their median. Many of the published ones are only upper bounds, and one is disputed. On the old cases, which are no test of the changes, it grew the metal in 19 of the 24 that did (RPBE in 4, and rev-vdW-DF2 in 2 if every adsorbate crowds every other), and wrongly in 3 of the 11 that didn't. It was off by 78 K (16%; +58 K) in 18 lowest reported temperatures of growth, against 47 K for guessing, and by 267 K (50%; +255 K) in 8 of decomposition, or 126 K (24%; +37 K) with graphite, against 86 K. Temperatures outside 50 to 650 °C count as those ends, and without graphite 9 of the 15 precursors didn't decompose below 650 °C. Most of the processes that grew the metal burn the ligands of Ru, Rh or Ir, and none confirms the model's growth from a chloride, or of a silicide or an aluminide. The model also missed our pass mark on published processes for Co, Cu, Ni, Pt, W and four nitrides, with no silicide or aluminide among them. They were listed beforehand, but the model was then changed after runs on closely related cycles, and a few weren't calculated. In rev-vdW-DF2 it grew the metal in 13 of 15 that did (7 if every adsorbate crowds every other, and 4 in RPBE), though two of those were only a Cu precursor's own decomposition. The count stayed at 13 until more of nitrogen's steps were added, which made it 14, but that came after these results had been seen, so the gain is no test. It grew the metal in just 2 of 12 more that had been set aside as poorer tests. It grew a conducting nitride in 2 of 10 that did, and only from 450 °C. Of 28 that gave an oxide, another nitride or nothing, it wrongly grew the conductor in 11 (4 with that crowding), and nothing in 14. With O₂ or O₃ as the only co-reactant, all 12 processes of Co, Cu, Ni and W really gave oxides, but it gave the metal in 7. It was off by a mean 122 K (23% of the absolute temperature; +89 K with its sign) in 11 lowest reported temperatures of growth, most of all on the nitrides, against 79 K for guessing their median. In 11 temperatures of decomposition, many only bounds and none on Cu or Ni, it was off by 264 K (51%; +264 K), or 135 K (26%; +84 K) with graphite, against 66 K. Those figures count as 650 °C the 2 that didn't grow below that, and the 7 that didn't decompose (1 with graphite)."], "members": [{"member": "Ta((CH3)3CN)(N(CH3)2)3", "note": "No temperature can be given in RPBE. Any metal from the precursor by itself grows at this compound face's rates, though it would soon cover the face, so such growth may be false. The precursor's carbon has no sink in the model's main runs, so any that stays shuts the face, and limits the growth by assumption. A lack of deposition by the precursor alone, or a window's upper end, is therefore no sign that it's stable. In the other limit, if its carbon can also become graphite with no barrier, which may be too easy, the precursor alone first goes on depositing at 350 °C in rev-vdW-DF2. Only bare C atoms and chains become graphite, so any other fragments can jam the face, and delay that by over 100 K.", "rev-vdW-DF2": 623.0, "r²SCAN+rVV10": 923.0, "optB88-vdW": 648.0}, {"member": "Ta(CH3)3Cl2", "note": "No temperature can be given in RPBE. With shared crowding, 648 K. Any metal from the precursor by itself grows at this compound face's rates, though it would soon cover the face, so such growth may be false. The precursor's carbon has no sink in the model's main runs, so any that stays shuts the face, and limits the growth by assumption. A lack of deposition by the precursor alone, or a window's upper end, is therefore no sign that it's stable. In the other limit, if its carbon can also become graphite with no barrier, which may be too easy, the precursor alone first goes on depositing at 350 °C in rev-vdW-DF2. Only bare C atoms and chains become graphite, so any other fragments can jam the face, and delay that by over 100 K.", "rev-vdW-DF2": 623.0, "r²SCAN+rVV10": 873.0, "optB88-vdW": 623.0}, {"member": "Ta(CH3O)5", "note": "No temperature can be given in rev-vdW-DF2, r²SCAN+rVV10, optB88-vdW and RPBE. The precursor's carbon has no sink in the model's main runs, so any that stays shuts the face, and limits the growth by assumption. A lack of deposition by the precursor alone, or a window's upper end, is therefore no sign that it's stable. In the other limit, if its carbon can also become graphite with no barrier, which may be too easy, the precursor alone still stops up to 650 °C in rev-vdW-DF2. Other residues, or fragments that don't reach bare C, can still shut the face, so that is no sign of stability either. Near or below the simulated amounts of O*, DFT's layers rebuild the face or react, so their saturation is unsure, and a real face may go on reacting."}, {"member": "Ta(N(CH3)2)5", "note": "No temperature can be given in rev-vdW-DF2, r²SCAN+rVV10 and RPBE. Any metal from the precursor by itself grows at this compound face's rates, though it would soon cover the face, so such growth may be false. The precursor's carbon has no sink in the model's main runs, so any that stays shuts the face, and limits the growth by assumption. A lack of deposition by the precursor alone, or a window's upper end, is therefore no sign that it's stable. In the other limit, if its carbon can also become graphite with no barrier, which may be too easy, the precursor alone still stops up to 650 °C in rev-vdW-DF2. Other residues, or fragments that don't reach bare C, can still shut the face, so that is no sign of stability either.", "optB88-vdW": 748.0}, {"member": "TaBr5", "note": "None up to 923 K in rev-vdW-DF2, r²SCAN+rVV10, optB88-vdW and RPBE. TaBr4 leaves as fast as its vapour pressure in the model allows at 125 °C in rev-vdW-DF2; 125 °C in r²SCAN+rVV10; 175 °C in optB88-vdW. That rate is an upper bound, and the pressure can be several powers of ten off, so any etching, onset or end of growth there is unsure. Near or below the simulated amounts of Br*, DFT's layers rebuild the face or react, so their saturation is unsure, and a real face may go on reacting."}, {"member": "TaCl5", "note": "None up to 923 K in rev-vdW-DF2, r²SCAN+rVV10, optB88-vdW and RPBE. TaCl4 leaves as fast as its vapour pressure in the model allows at 150 °C in optB88-vdW. That rate is an upper bound, and the pressure can be several powers of ten off, so any etching, onset or end of growth there is unsure. Near or below the simulated amounts of Cl*, DFT's layers rebuild the face or react, so their saturation is unsure, and a real face may go on reacting."}, {"member": "TaCp(CO)4", "note": "No temperature can be given in rev-vdW-DF2, r²SCAN+rVV10, optB88-vdW and RPBE. The precursor's carbon has no sink in the model's main runs, so any that stays shuts the face, and limits the growth by assumption. A lack of deposition by the precursor alone, or a window's upper end, is therefore no sign that it's stable. In the other limit, if its carbon can also become graphite with no barrier, which may be too easy, the precursor alone first goes on depositing at 550 °C in rev-vdW-DF2. Only bare C atoms and chains become graphite, so any other fragments can jam the face, and delay that by over 100 K."}, {"member": "TaF5", "note": "None up to 923 K in rev-vdW-DF2, r²SCAN+rVV10, optB88-vdW and RPBE. AlF or AlF3 leaves as fast as its vapour pressure in the model allows at 375 °C in rev-vdW-DF2; 425 to 450 and 500 °C in r²SCAN+rVV10; 425 °C in optB88-vdW. That rate is an upper bound, and the pressure can be several powers of ten off, so any etching, onset or end of growth there is unsure."}, {"member": "TaI5", "note": "None up to 923 K in rev-vdW-DF2, r²SCAN+rVV10 and optB88-vdW. Any metal from the precursor by itself grows at this compound face's rates, though it would soon cover the face, so such growth may be false. TaI4 leaves as fast as its vapour pressure in the model allows at 150 °C in rev-vdW-DF2; 125 to 150 °C in r²SCAN+rVV10; 200 to 250 °C in optB88-vdW. That rate is an upper bound, and the pressure can be several powers of ten off, so any etching, onset or end of growth there is unsure. In rev-vdW-DF2 TaI5's dose is over 10,000 times its vapour pressure at 50 °C, so it would probably just condense there. The model doesn't let it, so any growth there may be false.", "RPBE": 748.0}], "agreement": {"all methods but RPBE": {"on_each_member's_sign": {"agree": 2, "disagree": 0}, "on_each_pair's_order": {"agree": 0, "disagree": 0, "too_close_to_tell": 1}}, "all methods": {"on_each_member's_sign": {"agree": 2, "disagree": 0}, "on_each_pair's_order": {"agree": 0, "disagree": 0, "too_close_to_tell": 1}}, "rev-vdW-DF2 against optB88-vdW": {"on_each_member's_sign": {"agree": 2, "disagree": 0}, "on_each_pair's_order": {"agree": 0, "disagree": 0, "too_close_to_tell": 1}, "mean_difference": -12.5, "mean_absolute_difference_as_percent_of_the_mean_size": 2.0, "mean_absolute_difference_in_changes_between_members_as_percent_of_their_mean_size": null}, "r²SCAN+rVV10 against optB88-vdW": {"on_each_member's_sign": {"agree": 2, "disagree": 0}, "on_each_pair's_order": {"agree": 0, "disagree": 0, "too_close_to_tell": 1}, "mean_difference": 262.0, "mean_absolute_difference_as_percent_of_the_mean_size": 41.3, "mean_absolute_difference_in_changes_between_members_as_percent_of_their_mean_size": null}}}, {"quantity": "the lowest temperature at which one dose of the precursor by itself leaves a C atom a nm² in broken ligands, in K", "methods_and_checks": ["Our own mean-field simulations of thermal ALD on one face of the film, every 25 °C from 50 to 650 °C, with rate constants from plane-wave DFT: rev-vdW-DF2's structures and vibrations, and each functional's single points. Doses are 10 Pa of the precursor for 2 s and 100 Pa of each co-reactant for 10 s. optB88-vdW is close kin to rev-vdW-DF2, and RPBE has no dispersion, which can give a molecule a false barrier to landing. The model has only the film's own surface and buries free carbon only where a quantity says so, so it can miss the decomposition that ends a real window. It assumes that by-products never return, so that an uphill cycle can run, that a dose of Si or B limits itself, and that just one layer of a compound film can react in a cycle, and mixes freely. It also assumes that H and a co-reactant's own species don't crowd the precursor's, though in DFT's layers they do. Many windows rest on that, so a note gives rev-vdW-DF2's value with shared crowding where it differs. Each cycle has its own list of steps, whose choice can change a carbon-bearing precursor's growth hundreds of times, and decide whether there is any. A full layer can jam, since a step's products need their whole size in it, which can give a false lack of growth. Growth can be very sensitive to those sizes: making one residue 7% smaller cut one cycle's a hundredfold, and giving fragments that differ only in H their own sizes, in place of one, moved some onsets by over 200 K, in several functionals alike. Growth counts as the film's where it's near its composition, the precursor doesn't go on depositing with its residues, and no one foreign solid stays favoured, with over one atom a nm² of its foreign elements on the face, through all the doses (in unlimited growth, the precursor's) of the last cycle, or of most of the last ones where they swing. One usually is after some dose, so a real film may be impure. Growth doesn't count as self-limited where a longer dose of the precursor, or of a co-reactant with Al or Zn, was found to raise the deposit steeply, to several layers. All four functionals put every checked deposition from a halide, a carbonyl or RuO4 too far uphill, by about half of its enthalpy's mean size, so a lack of growth, or etching, may be false even where they agree. This model missed our pass mark against published processes (70% of each outcome right, and temperatures within 50 K, better than guessing their median and 75% in order). So did an earlier version, whose cases guided its changes. It ran at its own doses, on flat faces, and is fitted to no case, but wasn't built blind to any. Growth counted, self-limited or not, at any temperature that the paper tried, unless one foreign solid stayed favoured. The figures are rev-vdW-DF2's. Its new cases are too few for a pass. Of 6 processes that grew the metal, it grew it in 3, but all of those are just old cases with one more dose. In 6 that grew an oxide or a nitride, it grew no metal, but nothing else either. For 7 precursors, its temperatures of decomposition were a mean 219 K from the published ones (42% of the absolute temperature; +162 K with its sign), or 120 K (23%; +40 K) if their carbon can become graphite, against 85 K for guessing their median. Many of the published ones are only upper bounds, and one is disputed. On the old cases, which are no test of the changes, it grew the metal in 19 of the 24 that did (RPBE in 4, and rev-vdW-DF2 in 2 if every adsorbate crowds every other), and wrongly in 3 of the 11 that didn't. It was off by 78 K (16%; +58 K) in 18 lowest reported temperatures of growth, against 47 K for guessing, and by 267 K (50%; +255 K) in 8 of decomposition, or 126 K (24%; +37 K) with graphite, against 86 K. Temperatures outside 50 to 650 °C count as those ends, and without graphite 9 of the 15 precursors didn't decompose below 650 °C. Most of the processes that grew the metal burn the ligands of Ru, Rh or Ir, and none confirms the model's growth from a chloride, or of a silicide or an aluminide. The model also missed our pass mark on published processes for Co, Cu, Ni, Pt, W and four nitrides, with no silicide or aluminide among them. They were listed beforehand, but the model was then changed after runs on closely related cycles, and a few weren't calculated. In rev-vdW-DF2 it grew the metal in 13 of 15 that did (7 if every adsorbate crowds every other, and 4 in RPBE), though two of those were only a Cu precursor's own decomposition. The count stayed at 13 until more of nitrogen's steps were added, which made it 14, but that came after these results had been seen, so the gain is no test. It grew the metal in just 2 of 12 more that had been set aside as poorer tests. It grew a conducting nitride in 2 of 10 that did, and only from 450 °C. Of 28 that gave an oxide, another nitride or nothing, it wrongly grew the conductor in 11 (4 with that crowding), and nothing in 14. With O₂ or O₃ as the only co-reactant, all 12 processes of Co, Cu, Ni and W really gave oxides, but it gave the metal in 7. It was off by a mean 122 K (23% of the absolute temperature; +89 K with its sign) in 11 lowest reported temperatures of growth, most of all on the nitrides, against 79 K for guessing their median. In 11 temperatures of decomposition, many only bounds and none on Cu or Ni, it was off by 264 K (51%; +264 K), or 135 K (26%; +84 K) with graphite, against 66 K. Those figures count as 650 °C the 2 that didn't grow below that, and the 7 that didn't decompose (1 with graphite)."], "members": [{"member": "Ta((CH3)3CN)(N(CH3)2)3", "note": "None up to 923 K in RPBE. Any metal from the precursor by itself grows at this compound face's rates, though it would soon cover the face, so such growth may be false. The precursor's carbon has no sink in the model's main runs, so any that stays shuts the face, and limits the growth by assumption. A lack of deposition by the precursor alone, or a window's upper end, is therefore no sign that it's stable. In the other limit, if its carbon can also become graphite with no barrier, which may be too easy, the precursor alone first goes on depositing at 350 °C in rev-vdW-DF2. Only bare C atoms and chains become graphite, so any other fragments can jam the face, and delay that by over 100 K.", "rev-vdW-DF2": 748.0, "r²SCAN+rVV10": 723.0, "optB88-vdW": 798.0}, {"member": "Ta(CH3)3Cl2", "note": "None up to 923 K in rev-vdW-DF2, r²SCAN+rVV10 and RPBE. Any metal from the precursor by itself grows at this compound face's rates, though it would soon cover the face, so such growth may be false. The precursor's carbon has no sink in the model's main runs, so any that stays shuts the face, and limits the growth by assumption. A lack of deposition by the precursor alone, or a window's upper end, is therefore no sign that it's stable. In the other limit, if its carbon can also become graphite with no barrier, which may be too easy, the precursor alone first goes on depositing at 350 °C in rev-vdW-DF2. Only bare C atoms and chains become graphite, so any other fragments can jam the face, and delay that by over 100 K."}, {"member": "Ta(CH3O)5", "note": "None up to 923 K in rev-vdW-DF2, r²SCAN+rVV10 and RPBE. The precursor's carbon has no sink in the model's main runs, so any that stays shuts the face, and limits the growth by assumption. A lack of deposition by the precursor alone, or a window's upper end, is therefore no sign that it's stable. In the other limit, if its carbon can also become graphite with no barrier, which may be too easy, the precursor alone still stops up to 650 °C in rev-vdW-DF2. Other residues, or fragments that don't reach bare C, can still shut the face, so that is no sign of stability either. Near or below the simulated amounts of O*, DFT's layers rebuild the face or react, so their saturation is unsure, and a real face may go on reacting.", "optB88-vdW": 548.0}, {"member": "Ta(N(CH3)2)5", "note": "None up to 923 K in rev-vdW-DF2 and RPBE. Any metal from the precursor by itself grows at this compound face's rates, though it would soon cover the face, so such growth may be false. The precursor's carbon has no sink in the model's main runs, so any that stays shuts the face, and limits the growth by assumption. A lack of deposition by the precursor alone, or a window's upper end, is therefore no sign that it's stable. In the other limit, if its carbon can also become graphite with no barrier, which may be too easy, the precursor alone still stops up to 650 °C in rev-vdW-DF2. Other residues, or fragments that don't reach bare C, can still shut the face, so that is no sign of stability either.", "r²SCAN+rVV10": 523.0, "optB88-vdW": 473.0}, {"member": "TaCp(CO)4", "note": "None up to 923 K in RPBE. The precursor's carbon has no sink in the model's main runs, so any that stays shuts the face, and limits the growth by assumption. A lack of deposition by the precursor alone, or a window's upper end, is therefore no sign that it's stable. In the other limit, if its carbon can also become graphite with no barrier, which may be too easy, the precursor alone first goes on depositing at 550 °C in rev-vdW-DF2. Only bare C atoms and chains become graphite, so any other fragments can jam the face, and delay that by over 100 K.", "rev-vdW-DF2": 623.0, "r²SCAN+rVV10": 723.0, "optB88-vdW": 623.0}]}, {"quantity": "the lowest temperature at which the precursor by itself goes on depositing if its carbon can also become graphite with no barrier, in K", "methods_and_checks": ["Our own mean-field simulations of thermal ALD on one face of the film, every 25 °C from 50 to 650 °C, with rate constants from plane-wave DFT: rev-vdW-DF2's structures and vibrations, and each functional's single points. Doses are 10 Pa of the precursor for 2 s and 100 Pa of each co-reactant for 10 s. optB88-vdW is close kin to rev-vdW-DF2, and RPBE has no dispersion, which can give a molecule a false barrier to landing. The model has only the film's own surface and buries free carbon only where a quantity says so, so it can miss the decomposition that ends a real window. It assumes that by-products never return, so that an uphill cycle can run, that a dose of Si or B limits itself, and that just one layer of a compound film can react in a cycle, and mixes freely. It also assumes that H and a co-reactant's own species don't crowd the precursor's, though in DFT's layers they do. Many windows rest on that, so a note gives rev-vdW-DF2's value with shared crowding where it differs. Each cycle has its own list of steps, whose choice can change a carbon-bearing precursor's growth hundreds of times, and decide whether there is any. A full layer can jam, since a step's products need their whole size in it, which can give a false lack of growth. Growth can be very sensitive to those sizes: making one residue 7% smaller cut one cycle's a hundredfold, and giving fragments that differ only in H their own sizes, in place of one, moved some onsets by over 200 K, in several functionals alike. Growth counts as the film's where it's near its composition, the precursor doesn't go on depositing with its residues, and no one foreign solid stays favoured, with over one atom a nm² of its foreign elements on the face, through all the doses (in unlimited growth, the precursor's) of the last cycle, or of most of the last ones where they swing. One usually is after some dose, so a real film may be impure. Growth doesn't count as self-limited where a longer dose of the precursor, or of a co-reactant with Al or Zn, was found to raise the deposit steeply, to several layers. All four functionals put every checked deposition from a halide, a carbonyl or RuO4 too far uphill, by about half of its enthalpy's mean size, so a lack of growth, or etching, may be false even where they agree. This model missed our pass mark against published processes (70% of each outcome right, and temperatures within 50 K, better than guessing their median and 75% in order). So did an earlier version, whose cases guided its changes. It ran at its own doses, on flat faces, and is fitted to no case, but wasn't built blind to any. Growth counted, self-limited or not, at any temperature that the paper tried, unless one foreign solid stayed favoured. The figures are rev-vdW-DF2's. Its new cases are too few for a pass. Of 6 processes that grew the metal, it grew it in 3, but all of those are just old cases with one more dose. In 6 that grew an oxide or a nitride, it grew no metal, but nothing else either. For 7 precursors, its temperatures of decomposition were a mean 219 K from the published ones (42% of the absolute temperature; +162 K with its sign), or 120 K (23%; +40 K) if their carbon can become graphite, against 85 K for guessing their median. Many of the published ones are only upper bounds, and one is disputed. On the old cases, which are no test of the changes, it grew the metal in 19 of the 24 that did (RPBE in 4, and rev-vdW-DF2 in 2 if every adsorbate crowds every other), and wrongly in 3 of the 11 that didn't. It was off by 78 K (16%; +58 K) in 18 lowest reported temperatures of growth, against 47 K for guessing, and by 267 K (50%; +255 K) in 8 of decomposition, or 126 K (24%; +37 K) with graphite, against 86 K. Temperatures outside 50 to 650 °C count as those ends, and without graphite 9 of the 15 precursors didn't decompose below 650 °C. Most of the processes that grew the metal burn the ligands of Ru, Rh or Ir, and none confirms the model's growth from a chloride, or of a silicide or an aluminide. The model also missed our pass mark on published processes for Co, Cu, Ni, Pt, W and four nitrides, with no silicide or aluminide among them. They were listed beforehand, but the model was then changed after runs on closely related cycles, and a few weren't calculated. In rev-vdW-DF2 it grew the metal in 13 of 15 that did (7 if every adsorbate crowds every other, and 4 in RPBE), though two of those were only a Cu precursor's own decomposition. The count stayed at 13 until more of nitrogen's steps were added, which made it 14, but that came after these results had been seen, so the gain is no test. It grew the metal in just 2 of 12 more that had been set aside as poorer tests. It grew a conducting nitride in 2 of 10 that did, and only from 450 °C. Of 28 that gave an oxide, another nitride or nothing, it wrongly grew the conductor in 11 (4 with that crowding), and nothing in 14. With O₂ or O₃ as the only co-reactant, all 12 processes of Co, Cu, Ni and W really gave oxides, but it gave the metal in 7. It was off by a mean 122 K (23% of the absolute temperature; +89 K with its sign) in 11 lowest reported temperatures of growth, most of all on the nitrides, against 79 K for guessing their median. In 11 temperatures of decomposition, many only bounds and none on Cu or Ni, it was off by 264 K (51%; +264 K), or 135 K (26%; +84 K) with graphite, against 66 K. Those figures count as 650 °C the 2 that didn't grow below that, and the 7 that didn't decompose (1 with graphite)."], "members": [{"member": "Ta((CH3)3CN)(N(CH3)2)3", "note": "No temperature can be given in RPBE. Any metal from the precursor by itself grows at this compound face's rates, though it would soon cover the face, so such growth may be false. The precursor's carbon has no sink in the model's main runs, so any that stays shuts the face, and limits the growth by assumption. A lack of deposition by the precursor alone, or a window's upper end, is therefore no sign that it's stable. In the other limit, if its carbon can also become graphite with no barrier, which may be too easy, the precursor alone first goes on depositing at 350 °C in rev-vdW-DF2. Only bare C atoms and chains become graphite, so any other fragments can jam the face, and delay that by over 100 K.", "rev-vdW-DF2": 623.0, "r²SCAN+rVV10": 648.0, "optB88-vdW": 648.0}, {"member": "Ta(CH3)3Cl2", "note": "No temperature can be given in RPBE. Any metal from the precursor by itself grows at this compound face's rates, though it would soon cover the face, so such growth may be false. The precursor's carbon has no sink in the model's main runs, so any that stays shuts the face, and limits the growth by assumption. A lack of deposition by the precursor alone, or a window's upper end, is therefore no sign that it's stable. In the other limit, if its carbon can also become graphite with no barrier, which may be too easy, the precursor alone first goes on depositing at 350 °C in rev-vdW-DF2. Only bare C atoms and chains become graphite, so any other fragments can jam the face, and delay that by over 100 K.", "rev-vdW-DF2": 623.0, "r²SCAN+rVV10": 873.0, "optB88-vdW": 623.0}, {"member": "Ta(CH3O)5", "note": "No temperature can be given in rev-vdW-DF2, r²SCAN+rVV10, optB88-vdW and RPBE. The precursor's carbon has no sink in the model's main runs, so any that stays shuts the face, and limits the growth by assumption. A lack of deposition by the precursor alone, or a window's upper end, is therefore no sign that it's stable. In the other limit, if its carbon can also become graphite with no barrier, which may be too easy, the precursor alone still stops up to 650 °C in rev-vdW-DF2. Other residues, or fragments that don't reach bare C, can still shut the face, so that is no sign of stability either. Near or below the simulated amounts of O*, DFT's layers rebuild the face or react, so their saturation is unsure, and a real face may go on reacting."}, {"member": "Ta(N(CH3)2)5", "note": "No temperature can be given in rev-vdW-DF2, r²SCAN+rVV10 and RPBE. Any metal from the precursor by itself grows at this compound face's rates, though it would soon cover the face, so such growth may be false. The precursor's carbon has no sink in the model's main runs, so any that stays shuts the face, and limits the growth by assumption. A lack of deposition by the precursor alone, or a window's upper end, is therefore no sign that it's stable. In the other limit, if its carbon can also become graphite with no barrier, which may be too easy, the precursor alone still stops up to 650 °C in rev-vdW-DF2. Other residues, or fragments that don't reach bare C, can still shut the face, so that is no sign of stability either.", "optB88-vdW": 748.0}, {"member": "TaCp(CO)4", "note": "No temperature can be given in r²SCAN+rVV10 and RPBE. With shared crowding, 848 K. The precursor's carbon has no sink in the model's main runs, so any that stays shuts the face, and limits the growth by assumption. A lack of deposition by the precursor alone, or a window's upper end, is therefore no sign that it's stable. In the other limit, if its carbon can also become graphite with no barrier, which may be too easy, the precursor alone first goes on depositing at 550 °C in rev-vdW-DF2. Only bare C atoms and chains become graphite, so any other fragments can jam the face, and delay that by over 100 K.", "rev-vdW-DF2": 823.0, "optB88-vdW": 798.0}], "agreement": {"all methods": {"on_each_member's_sign": {"agree": 3, "disagree": 0}, "on_each_pair's_order": {"agree": 2, "disagree": 0, "too_close_to_tell": 1}}, "rev-vdW-DF2 against optB88-vdW": {"on_each_member's_sign": {"agree": 3, "disagree": 0}, "on_each_pair's_order": {"agree": 2, "disagree": 0, "too_close_to_tell": 1}, "mean_difference": 0.0, "mean_absolute_difference_as_percent_of_the_mean_size": 2.4, "mean_absolute_difference_in_changes_between_members_as_percent_of_their_mean_size": 28.6}, "r²SCAN+rVV10 against optB88-vdW": {"on_each_member's_sign": {"agree": 2, "disagree": 0}, "on_each_pair's_order": {"agree": 0, "disagree": 0, "too_close_to_tell": 1}, "mean_difference": 125.0, "mean_absolute_difference_as_percent_of_the_mean_size": 19.7, "mean_absolute_difference_in_changes_between_members_as_percent_of_their_mean_size": null}}}, {"quantity": "the width of the film's window of self-limited growth up to 400 °C, in K (25 for each temperature in it)", "methods_and_checks": ["Our own mean-field simulations of thermal ALD on one face of the film, every 25 °C from 50 to 650 °C, with rate constants from plane-wave DFT: rev-vdW-DF2's structures and vibrations, and each functional's single points. Doses are 10 Pa of the precursor for 2 s and 100 Pa of each co-reactant for 10 s. optB88-vdW is close kin to rev-vdW-DF2, and RPBE has no dispersion, which can give a molecule a false barrier to landing. The model has only the film's own surface and buries free carbon only where a quantity says so, so it can miss the decomposition that ends a real window. It assumes that by-products never return, so that an uphill cycle can run, that a dose of Si or B limits itself, and that just one layer of a compound film can react in a cycle, and mixes freely. It also assumes that H and a co-reactant's own species don't crowd the precursor's, though in DFT's layers they do. Many windows rest on that, so a note gives rev-vdW-DF2's value with shared crowding where it differs. Each cycle has its own list of steps, whose choice can change a carbon-bearing precursor's growth hundreds of times, and decide whether there is any. A full layer can jam, since a step's products need their whole size in it, which can give a false lack of growth. Growth can be very sensitive to those sizes: making one residue 7% smaller cut one cycle's a hundredfold, and giving fragments that differ only in H their own sizes, in place of one, moved some onsets by over 200 K, in several functionals alike. Growth counts as the film's where it's near its composition, the precursor doesn't go on depositing with its residues, and no one foreign solid stays favoured, with over one atom a nm² of its foreign elements on the face, through all the doses (in unlimited growth, the precursor's) of the last cycle, or of most of the last ones where they swing. One usually is after some dose, so a real film may be impure. Growth doesn't count as self-limited where a longer dose of the precursor, or of a co-reactant with Al or Zn, was found to raise the deposit steeply, to several layers. All four functionals put every checked deposition from a halide, a carbonyl or RuO4 too far uphill, by about half of its enthalpy's mean size, so a lack of growth, or etching, may be false even where they agree. This model missed our pass mark against published processes (70% of each outcome right, and temperatures within 50 K, better than guessing their median and 75% in order). So did an earlier version, whose cases guided its changes. It ran at its own doses, on flat faces, and is fitted to no case, but wasn't built blind to any. Growth counted, self-limited or not, at any temperature that the paper tried, unless one foreign solid stayed favoured. The figures are rev-vdW-DF2's. Its new cases are too few for a pass. Of 6 processes that grew the metal, it grew it in 3, but all of those are just old cases with one more dose. In 6 that grew an oxide or a nitride, it grew no metal, but nothing else either. For 7 precursors, its temperatures of decomposition were a mean 219 K from the published ones (42% of the absolute temperature; +162 K with its sign), or 120 K (23%; +40 K) if their carbon can become graphite, against 85 K for guessing their median. Many of the published ones are only upper bounds, and one is disputed. On the old cases, which are no test of the changes, it grew the metal in 19 of the 24 that did (RPBE in 4, and rev-vdW-DF2 in 2 if every adsorbate crowds every other), and wrongly in 3 of the 11 that didn't. It was off by 78 K (16%; +58 K) in 18 lowest reported temperatures of growth, against 47 K for guessing, and by 267 K (50%; +255 K) in 8 of decomposition, or 126 K (24%; +37 K) with graphite, against 86 K. Temperatures outside 50 to 650 °C count as those ends, and without graphite 9 of the 15 precursors didn't decompose below 650 °C. Most of the processes that grew the metal burn the ligands of Ru, Rh or Ir, and none confirms the model's growth from a chloride, or of a silicide or an aluminide. The model also missed our pass mark on published processes for Co, Cu, Ni, Pt, W and four nitrides, with no silicide or aluminide among them. They were listed beforehand, but the model was then changed after runs on closely related cycles, and a few weren't calculated. In rev-vdW-DF2 it grew the metal in 13 of 15 that did (7 if every adsorbate crowds every other, and 4 in RPBE), though two of those were only a Cu precursor's own decomposition. The count stayed at 13 until more of nitrogen's steps were added, which made it 14, but that came after these results had been seen, so the gain is no test. It grew the metal in just 2 of 12 more that had been set aside as poorer tests. It grew a conducting nitride in 2 of 10 that did, and only from 450 °C. Of 28 that gave an oxide, another nitride or nothing, it wrongly grew the conductor in 11 (4 with that crowding), and nothing in 14. With O₂ or O₃ as the only co-reactant, all 12 processes of Co, Cu, Ni and W really gave oxides, but it gave the metal in 7. It was off by a mean 122 K (23% of the absolute temperature; +89 K with its sign) in 11 lowest reported temperatures of growth, most of all on the nitrides, against 79 K for guessing their median. In 11 temperatures of decomposition, many only bounds and none on Cu or Ni, it was off by 264 K (51%; +264 K), or 135 K (26%; +84 K) with graphite, against 66 K. Those figures count as 650 °C the 2 that didn't grow below that, and the 7 that didn't decompose (1 with graphite)."], "members": [{"member": "Ta((CH3)3CN)(N(CH3)2)3", "note": "Any metal from the precursor by itself grows at this compound face's rates, though it would soon cover the face, so such growth may be false. The precursor's carbon has no sink in the model's main runs, so any that stays shuts the face, and limits the growth by assumption. A lack of deposition by the precursor alone, or a window's upper end, is therefore no sign that it's stable. In the other limit, if its carbon can also become graphite with no barrier, which may be too easy, the precursor alone first goes on depositing at 350 °C in rev-vdW-DF2. Only bare C atoms and chains become graphite, so any other fragments can jam the face, and delay that by over 100 K. No calculated solid limits how fast AlH3 can leave, so that volatility is assumed.", "rev-vdW-DF2": 0.0, "r²SCAN+rVV10": 0.0, "optB88-vdW": 0.0, "RPBE": 0.0}, {"member": "Ta(CH3)3Cl2", "note": "Any metal from the precursor by itself grows at this compound face's rates, though it would soon cover the face, so such growth may be false. The precursor's carbon has no sink in the model's main runs, so any that stays shuts the face, and limits the growth by assumption. A lack of deposition by the precursor alone, or a window's upper end, is therefore no sign that it's stable. In the other limit, if its carbon can also become graphite with no barrier, which may be too easy, the precursor alone first goes on depositing at 350 °C in rev-vdW-DF2. Only bare C atoms and chains become graphite, so any other fragments can jam the face, and delay that by over 100 K. Growth counts as self-limited at 225 °C in optB88-vdW, but may not be saturated, since at up to 100 K less the deposit rises steeply with a longer dose. Whether the film grows up to 400 °C in rev-vdW-DF2 is reversed if a metal atom can join or leave the film with one halogen, as at a kink. In rev-vdW-DF2 at 275 to 400 °C a dose converts or removes nearly all of the main solid in the one layer within reach, so with a deeper reach it might go on.", "rev-vdW-DF2": 0.0, "r²SCAN+rVV10": 0.0, "RPBE": 0.0}, {"member": "Ta(CH3O)5", "note": "The precursor's carbon has no sink in the model's main runs, so any that stays shuts the face, and limits the growth by assumption. A lack of deposition by the precursor alone, or a window's upper end, is therefore no sign that it's stable. In the other limit, if its carbon can also become graphite with no barrier, which may be too easy, the precursor alone still stops up to 650 °C in rev-vdW-DF2. Other residues, or fragments that don't reach bare C, can still shut the face, so that is no sign of stability either. Near or below the simulated amounts of O*, DFT's layers rebuild the face or react, so their saturation is unsure, and a real face may go on reacting.", "rev-vdW-DF2": 0.0, "r²SCAN+rVV10": 0.0, "optB88-vdW": 0.0, "RPBE": 0.0}, {"member": "Ta(N(CH3)2)5", "note": "Any metal from the precursor by itself grows at this compound face's rates, though it would soon cover the face, so such growth may be false. The precursor's carbon has no sink in the model's main runs, so any that stays shuts the face, and limits the growth by assumption. A lack of deposition by the precursor alone, or a window's upper end, is therefore no sign that it's stable. In the other limit, if its carbon can also become graphite with no barrier, which may be too easy, the precursor alone still stops up to 650 °C in rev-vdW-DF2. Other residues, or fragments that don't reach bare C, can still shut the face, so that is no sign of stability either.", "rev-vdW-DF2": 0.0, "r²SCAN+rVV10": 0.0, "optB88-vdW": 0.0, "RPBE": 0.0}, {"member": "TaBr5", "note": "TaBr4 leaves as fast as its vapour pressure in the model allows at 125 to 175 °C in rev-vdW-DF2; 125 to 175 °C in r²SCAN+rVV10; 175 to 250 °C in optB88-vdW. That rate is an upper bound, and the pressure can be several powers of ten off, so any etching, onset or end of growth there is unsure. At 225 °C in optB88-vdW; 175 °C in RPBE the cycles don't settle, but swing, and their mean is given. Such swings need the model's uniform layer, and may not be real. In rev-vdW-DF2 at 175 to 400 °C a dose converts or removes nearly all of the main solid in the one layer within reach, so with a deeper reach it might go on. Near or below the simulated amounts of Br*, DFT's layers rebuild the face or react, so their saturation is unsure, and a real face may go on reacting.", "rev-vdW-DF2": 0.0, "r²SCAN+rVV10": 0.0, "optB88-vdW": 0.0, "RPBE": 0.0}, {"member": "TaCl5", "note": "TaCl4 leaves as fast as its vapour pressure in the model allows at 125 to 150 °C in rev-vdW-DF2; 125 to 150 °C in r²SCAN+rVV10; 150 to 200 °C in optB88-vdW. That rate is an upper bound, and the pressure can be several powers of ten off, so any etching, onset or end of growth there is unsure. At 225 °C in optB88-vdW the cycles don't settle, but swing, and their mean is given. Such swings need the model's uniform layer, and may not be real. In rev-vdW-DF2 at 175 to 400 °C a dose converts or removes nearly all of the main solid in the one layer within reach, so with a deeper reach it might go on. Near or below the simulated amounts of Cl*, DFT's layers rebuild the face or react, so their saturation is unsure, and a real face may go on reacting.", "rev-vdW-DF2": 0.0, "r²SCAN+rVV10": 0.0, "optB88-vdW": 0.0, "RPBE": 0.0}, {"member": "TaCp(CO)4", "note": "The precursor's carbon has no sink in the model's main runs, so any that stays shuts the face, and limits the growth by assumption. A lack of deposition by the precursor alone, or a window's upper end, is therefore no sign that it's stable. In the other limit, if its carbon can also become graphite with no barrier, which may be too easy, the precursor alone first goes on depositing at 550 °C in rev-vdW-DF2. Only bare C atoms and chains become graphite, so any other fragments can jam the face, and delay that by over 100 K.", "rev-vdW-DF2": 0.0, "r²SCAN+rVV10": 0.0, "optB88-vdW": 0.0, "RPBE": 0.0}, {"member": "TaF5", "note": "AlF or AlF3 or TaF4 leaves as fast as its vapour pressure in the model allows at 275 to 475 °C in rev-vdW-DF2; 300 and 425 to 625 °C in r²SCAN+rVV10; 275 to 375 and 425 to 525 °C in optB88-vdW; 175 to 200 °C in RPBE. That rate is an upper bound, and the pressure can be several powers of ten off, so any etching, onset or end of growth there is unsure. In rev-vdW-DF2 at 200, 250 and 350 to 400 °C a dose converts or removes nearly all of the main solid in the one layer within reach, so with a deeper reach it might go on.", "rev-vdW-DF2": 0.0, "r²SCAN+rVV10": 0.0, "RPBE": 0.0}, {"member": "TaI5", "note": "Any metal from the precursor by itself grows at this compound face's rates, though it would soon cover the face, so such growth may be false. TaI4 leaves as fast as its vapour pressure in the model allows at 150 to 225 °C in rev-vdW-DF2; 125 to 200 °C in r²SCAN+rVV10; 200 to 275 °C in optB88-vdW. That rate is an upper bound, and the pressure can be several powers of ten off, so any etching, onset or end of growth there is unsure. In rev-vdW-DF2 TaI5's dose is over 10,000 times its vapour pressure at 50 °C, so it would probably just condense there. The model doesn't let it, so any growth there may be false. In rev-vdW-DF2 at 200 to 400 °C a dose converts or removes nearly all of the main solid in the one layer within reach, so with a deeper reach it might go on.", "rev-vdW-DF2": 0.0, "r²SCAN+rVV10": 0.0, "optB88-vdW": 0.0}]}]}